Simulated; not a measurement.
{"material": "Cmcm BaZnOS(011) on P6₃mc CdSe(11-20)", "family": "junctions of semiconductors and insulators", "design": {"substrate": "CdSe", "film": "BaZnOS", "fit": 1}, "method": "One abrupt interface between two stoichiometric slabs in vacuum, at 0 K, with the film strained to the substrate. Indices are on the axes of each space group's standard setting. Each crystal was relaxed beforehand in r²SCAN+rVV10 in VASP. The learned potential PET-MAD ranked its faces and endings, and with D3 chose the arrangement, and but for magnetic metals and some other magnets set the film's thinning and inner displacements and each slab's far face, which DFT holds as they are. r²SCAN+rVV10 in our DFT code (PAW, 480 eV, dipole correction) relaxed up to 6 Å on each side of the interface, and the same atoms of each slab alone, for up to three pairs of endings. The values are those of the pair with the highest work of separation less the cost of its two cuts, which is the potential's less what the bare slabs gain in DFT. Band edges are those of the unstrained bulk crystals in HSE06, plus any spin–orbit shift from r²SCAN in VASP, lined up by the atoms' potentials in each slab's middle, and followed to the interface along any field there.", "check_against_measurements": {"summary": "The valence offsets were compared with published measurements on 103 pairs, whatever face was measured, and the conduction offsets on 40, many of them derived from measured gaps. They were 0.91 and 0.93 eV off (root mean square). Half of the valence offsets were within 0.38 eV, but 19 missed by over 1 eV, and the worst by 3.9 eV. Sorted afterwards, those with a face that is said to be made neutral by a partly filled plane, or with a warning of a field, did no better than predicting no change, and those with a gap of over 6 eV were about 1.2 eV off. The work and the dipole are unchecked. About a fifth of the library was added after this comparison: most of its magnets, ordered alloys and semimetals, every crystal of over 24 atoms, and those with Pr, Nd or a noble gas.", "properties": {"valence offset": {"bar": "missed, with a mean error in a change of 0.92 eV, against a bar of 0.35 and 1.76 for predicting no change", "least_change_taken_as_resolved": "0.95 eV"}, "conduction offset": {"bar": "missed, with a mean error in a change of 0.70 eV, against a bar of 0.35 and 1.42 for predicting no change", "least_change_taken_as_resolved": "0.95 eV"}}}, "known_limit": "Our DFT code often warns that a k-mesh, which is shifted off Γ, lacks the crystal's symmetry. For 107 bulk crystals with that warning, the HSE06 gaps were within 0.1 eV of VASP's. Its effect on the slabs is untested.", "warnings": ["Nothing tests how far the two crystals would react in time, or whether this interface could be grown. Other faces, endings or oxygen contents can give very different values."], "caution": "Some of these results are doubtful; see the notes after them.", "substrate": {"formula": "CdSe", "space_group": "P6_3mc", "lattice_lengths_A": [4.328, 4.328, 7.049], "face": "(11-20)", "cells_in_the_ending": 1, "outer_planes_before_relaxing": "Cd₂Se₂, Cd₂Se₂ at 2.2 Å", "on_the_relaxed_bare_face": "each element's outermost atom lies at a depth of 0.0 Å for Se and 0.7 Å for Cd", "hse06_gap_eV": 1.46, "r2scan_rvv10_gap_without_spin_orbit_coupling_eV": 1.08, "spin_orbit_coupling_included": true, "bare_ionisation_energy_eV": 6.15, "bare_electron_affinity_eV": 4.69}, "film": {"formula": "BaZnOS", "space_group": "Cmcm", "lattice_lengths_A": [3.932, 12.838, 6.094], "face": "(011)", "cells_in_the_ending": 1, "outer_planes_before_relaxing": "BaZn, S at 0.5 Å, O₂ at 0.8 Å, S at 1.1 Å", "on_the_relaxed_bare_face": "each element's outermost atom lies at a depth of 0.0 Å for S, 0.2 Å for Zn, 0.3 Å for Ba and 0.8 Å for O", "note": "The lattice lengths are the unstrained crystal's, and the bare levels the strained film's.", "hse06_gap_eV": 3.38, "r2scan_rvv10_gap_without_spin_orbit_coupling_eV": 2.62, "spin_orbit_coupling_included": true, "bare_ionisation_energy_eV": 4.94, "bare_electron_affinity_eV": 1.56}, "fit": "2 cells of BaZnOS(011) on 2 of CdSe(11-20), with [100] along [1-100], in 105.7 Å² and 200 atoms; the film is strained by −0.8% and −4.7% in the plane and +1.6% along its normal", "values": {"valence_offset_eV": -0.04, "conduction_offset_eV": 1.88, "work_of_separation_J_per_m2": 0.46, "shortest_distance_across_A": 2.25, "interface_dipole_eV": -1.25, "alignment": "between types I and II, as the two valence edges are nearly level"}, "standard_errors": {}, "definitions": {"valence_offset_eV": "The film's valence edge less the substrate's.", "conduction_offset_eV": "The film's conduction edge less the substrate's.", "work_of_separation_J_per_m2": "The energy to part the interface into two relaxed slabs, with the film still strained.", "shortest_distance_across_A": "The shortest distance between an atom of the substrate and one of the film.", "interface_dipole_eV": "How far joining raises the film's levels against the substrate's, from where a common vacuum level puts them."}, "search": ["the learned potential PET-MAD, with D3's dispersion, relaxed 32 placings, and has a work of separation of 0.52 J/m² for this one", "CdSe ends, before relaxing and in one cell of its face, in Cd₂Se₂, Cd₂Se₂ at 2.2 Å", "BaZnOS ends, before relaxing and in one cell of its face, in BaZn, S at 0.5 Å, O₂ at 0.8 Å, S at 1.1 Å"], "other_endings": [], "bonding": "shortest distance across 2.25 Å (O–Cd, the film's atom first); contacts within 1.17 times their covalent radii and 0.7 Å of both atoms' shortest: O–Cd 0.9 per nm² at 2.25 Å, Zn–Se 0.9 per nm² at 2.49 Å, S–Cd 1.9 per nm² at 2.69–2.71 Å, Ba–Se 3.8 per nm² at 3.21–3.86 Å, Ba–Cd 0.9 per nm² at 4.00 Å", "structure": {"cell_A": [[0.0, 7.497, 0.0], [-14.097, 0.0, 0.0], [0.0, 0.0, 56.0]], "symbols": "Cd Cd Se Se Cd Cd Se Se Cd Cd Se Se Cd Cd Se Se Cd Cd Se Se Cd Cd Se Se Cd Cd Se Se Cd Cd Se Se Cd Cd Se Se Cd Cd Se Se Cd Cd Se Se Cd Cd Se Se Cd Cd Se Se Cd Cd Se Se Cd Cd Se Se Cd Cd Se Se Cd Cd Se Se Cd Cd Se Se Cd Cd Se Se Cd Cd Se Se Cd Cd Se Se Cd Cd Se Se Zn Ba S O O S Ba Zn Zn Ba S O O S Ba Zn Zn Ba S O O S Ba Zn Zn Ba S O O S Ba Zn Zn Ba S O O S Ba Zn Zn Ba S O O S Ba Zn Zn Ba S O O S Ba Zn Zn Ba S O O S Ba Zn Zn Ba S O O S Ba Zn Zn Ba S O O S Ba Zn Zn Ba S O O S Ba Zn Zn Ba S O O S Ba Zn Zn Ba S O O S Ba Zn Zn Ba S O O S Ba Zn", "substrate_atoms": 88, "positions_from_the_learned_potential_A": [[-0.38, 4.56, 7.48], [-3.91, 2.93, 7.48], [-2.79, 5.13, 6.78], [-6.31, 2.36, 6.78], [-0.02, 1.24, 9.03], [-3.55, 6.25, 9.02], [-2.7, 1.27, 9.12], [-6.23, 6.22, 9.12], [-0.03, 4.98, 11.3], [-3.56, 2.51, 11.3], [-2.69, 5.01, 11.23], [-6.21, 2.48, 11.23], [-0.0, 1.25, 13.42], [-3.53, 6.25, 13.42], [-2.65, 1.25, 13.42], [-6.18, 6.25, 13.42], [-0.0, 5.0, 15.58], [-3.53, 2.5, 15.58], [-2.65, 5.0, 15.58], [-6.18, 2.5, 15.58], [-0.0, 1.25, 17.75], [-3.53, 6.25, 17.75], [-2.65, 1.25, 17.75], [-6.18, 6.25, 17.75], [-0.0, 5.0, 19.91], [-3.53, 2.5, 19.91], [-2.65, 5.0, 19.91], [-6.18, 2.5, 19.91], [-0.0, 1.25, 22.08], [-3.53, 6.25, 22.08], [-2.65, 1.25, 22.08], [-6.18, 6.25, 22.08], [-0.01, 4.99, 24.24], [-3.4, 2.45, 24.34], [-2.66, 5.01, 24.24], [-6.11, 2.53, 24.18], [-0.23, 1.16, 26.51], [-3.43, 6.48, 26.29], [-2.82, 1.47, 26.68], [-6.13, 6.25, 26.24], [-0.36, 4.49, 28.51], [-4.6, 3.67, 29.89], [-2.93, 5.25, 28.62], [-6.54, 2.31, 28.69], [-7.43, 4.56, 7.48], [-10.96, 2.93, 7.48], [-9.83, 5.13, 6.78], [-13.36, 2.36, 6.78], [-7.07, 1.24, 9.03], [-10.6, 6.25, 9.02], [-9.75, 1.27, 9.12], [-13.27, 6.22, 9.12], [-7.08, 4.98, 11.3], [-10.6, 2.51, 11.3], [-9.74, 5.01, 11.23], [-13.26, 2.48, 11.23], [-7.05, 1.25, 13.42], [-10.57, 6.25, 13.42], [-9.7, 1.25, 13.42], [-13.23, 6.25, 13.42], [-7.05, 5.0, 15.58], [-10.57, 2.5, 15.58], [-9.7, 5.0, 15.58], [-13.23, 2.5, 15.58], [-7.05, 1.25, 17.75], [-10.57, 6.25, 17.75], [-9.7, 1.25, 17.75], [-13.23, 6.25, 17.75], [-7.05, 5.0, 19.91], [-10.57, 2.5, 19.91], [-9.7, 5.0, 19.91], [-13.23, 2.5, 19.91], [-7.05, 1.25, 22.08], [-10.57, 6.25, 22.08], [-9.7, 1.25, 22.08], [-13.23, 6.25, 22.08], [-7.12, 4.97, 24.13], [-10.69, 2.48, 24.13], [-9.78, 4.97, 24.25], [-13.31, 2.44, 24.34], [-6.9, 1.25, 26.31], [-10.83, 6.34, 26.28], [-9.62, 1.17, 26.22], [-13.44, 6.12, 26.57], [-7.31, 4.53, 27.69], [-11.0, 2.87, 27.55], [-9.78, 5.01, 28.36], [-13.15, 2.24, 28.66], [-13.11, 2.62, 49.08], [-6.06, 2.62, 48.98], [-0.26, 0.75, 49.22], [-4.39, 0.74, 48.43], [-11.53, 6.37, 48.12], [-8.44, 0.75, 48.3], [-2.38, 6.37, 47.72], [-9.65, 6.37, 47.77], [-4.77, 0.75, 46.49], [-11.93, 0.75, 46.42], [-5.92, 6.37, 45.92], [-9.97, 6.37, 45.66], [-3.0, 0.75, 45.69], [-0.15, 6.37, 45.41], [-8.21, 0.74, 44.9], [-1.24, 0.75, 44.8], [-10.56, 2.62, 43.74], [-3.64, 2.63, 43.68], [-11.7, 0.74, 43.19], [-1.74, 0.75, 42.88], [-8.79, 6.37, 42.88], [-5.88, 0.76, 42.56], [-13.94, 6.37, 42.08], [-7.01, 6.38, 42.01], [-2.22, 0.74, 40.95], [-9.4, 0.75, 40.89], [-3.35, 6.37, 40.4], [-7.5, 6.37, 40.08], [-0.44, 0.74, 40.09], [-11.64, 6.38, 39.77], [-5.59, 0.75, 39.28], [-12.77, 0.76, 39.22], [-7.97, 2.62, 38.15], [-1.05, 2.63, 38.09], [-9.1, 0.74, 37.6], [-13.25, 0.75, 37.29], [-6.2, 6.37, 37.29], [-3.29, 0.76, 36.97], [-11.34, 6.37, 36.48], [-4.42, 6.38, 36.42], [-13.74, 0.76, 35.35], [-6.81, 0.74, 35.29], [-0.78, 6.38, 34.82], [-5.02, 6.35, 34.52], [-11.97, 0.74, 34.51], [-9.07, 6.37, 34.26], [-3.04, 0.74, 33.67], [-10.19, 0.77, 33.66], [-5.47, 2.58, 32.55], [-12.58, 2.59, 32.36], [-6.66, 0.75, 32.05], [-10.65, 0.78, 31.76], [-3.55, 6.36, 32.06], [-0.83, 0.63, 31.18], [-9.01, 6.42, 31.12], [-2.25, 6.36, 30.7], [-13.11, 6.37, 49.08], [-6.06, 6.37, 48.98], [-0.26, 4.5, 49.22], [-4.39, 4.49, 48.43], [-11.53, 2.62, 48.12], [-8.44, 4.49, 48.3], [-2.38, 2.62, 47.72], [-9.65, 2.62, 47.77], [-4.77, 4.5, 46.49], [-11.93, 4.5, 46.42], [-5.92, 2.62, 45.92], [-9.97, 2.62, 45.66], [-3.0, 4.49, 45.69], [-0.15, 2.62, 45.41], [-8.21, 4.49, 44.9], [-1.24, 4.5, 44.8], [-10.56, 6.37, 43.74], [-3.64, 6.37, 43.68], [-11.7, 4.49, 43.19], [-1.74, 4.5, 42.88], [-8.79, 2.62, 42.88], [-5.88, 4.5, 42.56], [-13.94, 2.62, 42.08], [-7.01, 2.63, 42.01], [-2.22, 4.49, 40.95], [-9.4, 4.5, 40.89], [-3.35, 2.62, 40.4], [-7.5, 2.63, 40.08], [-0.44, 4.49, 40.09], [-11.64, 2.63, 39.77], [-5.59, 4.5, 39.28], [-12.77, 4.5, 39.22], [-7.97, 6.37, 38.15], [-1.05, 6.37, 38.09], [-9.1, 4.49, 37.6], [-13.25, 4.5, 37.29], [-6.2, 2.62, 37.29], [-3.29, 4.5, 36.97], [-11.34, 2.62, 36.48], [-4.42, 2.63, 36.42], [-13.75, 4.49, 35.36], [-6.8, 4.51, 35.3], [-0.76, 2.62, 34.74], [-4.97, 2.65, 34.48], [-11.99, 4.51, 34.53], [-9.04, 2.64, 34.22], [-3.06, 4.52, 33.71], [-10.22, 4.49, 33.68], [-5.42, 6.41, 32.47], [-12.59, 6.38, 32.5], [-6.48, 4.51, 31.72], [-10.69, 4.52, 31.8], [-3.65, 2.75, 31.71], [-0.69, 4.53, 31.23], [-9.03, 2.68, 30.97], [-1.85, 2.58, 31.09]], "relaxed_positions_A": [[-0.38, 4.56, 7.48], [-3.91, 2.93, 7.48], [-2.79, 5.13, 6.78], [-6.31, 2.36, 6.78], [-0.02, 1.24, 9.03], [-3.55, 6.25, 9.02], [-2.7, 1.27, 9.12], [-6.23, 6.22, 9.12], [-0.03, 4.98, 11.3], [-3.56, 2.51, 11.3], [-2.69, 5.01, 11.23], [-6.21, 2.48, 11.23], [-0.0, 1.25, 13.42], [-3.53, 6.25, 13.42], [-2.65, 1.25, 13.42], [-6.18, 6.25, 13.42], [-0.0, 5.0, 15.58], [-3.53, 2.5, 15.58], [-2.65, 5.0, 15.58], [-6.18, 2.5, 15.58], [-0.0, 1.25, 17.75], [-3.53, 6.25, 17.75], [-2.65, 1.25, 17.75], [-6.18, 6.25, 17.75], [-0.0, 5.0, 19.91], [-3.53, 2.5, 19.91], [-2.65, 5.0, 19.91], [-6.18, 2.5, 19.91], [-0.0, 1.25, 22.08], [-3.53, 6.25, 22.08], [-2.65, 1.25, 22.08], [-6.18, 6.25, 22.08], [-0.0, 4.98, 24.25], [-3.4, 2.46, 24.34], [-2.65, 5.02, 24.24], [-6.11, 2.54, 24.17], [-0.24, 1.14, 26.5], [-3.44, 6.46, 26.3], [-2.82, 1.46, 26.67], [-6.13, 6.26, 26.23], [-0.38, 4.48, 28.54], [-4.6, 3.69, 29.94], [-2.94, 5.25, 28.62], [-6.51, 2.28, 28.7], [-7.43, 4.56, 7.48], [-10.96, 2.93, 7.48], [-9.83, 5.13, 6.78], [-13.36, 2.36, 6.78], [-7.07, 1.24, 9.03], [-10.6, 6.25, 9.02], [-9.75, 1.27, 9.12], [-13.27, 6.22, 9.12], [-7.08, 4.98, 11.3], [-10.6, 2.51, 11.3], [-9.74, 5.01, 11.23], [-13.26, 2.48, 11.23], [-7.05, 1.25, 13.42], [-10.57, 6.25, 13.42], [-9.7, 1.25, 13.42], [-13.23, 6.25, 13.42], [-7.05, 5.0, 15.58], [-10.57, 2.5, 15.58], [-9.7, 5.0, 15.58], [-13.23, 2.5, 15.58], [-7.05, 1.25, 17.75], [-10.57, 6.25, 17.75], [-9.7, 1.25, 17.75], [-13.23, 6.25, 17.75], [-7.05, 5.0, 19.91], [-10.57, 2.5, 19.91], [-9.7, 5.0, 19.91], [-13.23, 2.5, 19.91], [-7.05, 1.25, 22.08], [-10.57, 6.25, 22.08], [-9.7, 1.25, 22.08], [-13.23, 6.25, 22.08], [-7.13, 4.97, 24.14], [-10.69, 2.48, 24.14], [-9.79, 4.97, 24.25], [-13.31, 2.42, 24.33], [-6.89, 1.27, 26.32], [-10.82, 6.34, 26.3], [-9.61, 1.17, 26.21], [-13.43, 6.1, 26.59], [-7.25, 4.51, 27.7], [-10.99, 2.91, 27.52], [-9.73, 5.01, 28.35], [-13.14, 2.24, 28.61], [-13.1, 2.63, 49.11], [-6.06, 2.63, 49.0], [-0.25, 0.76, 49.24], [-4.39, 0.75, 48.45], [-11.53, 6.38, 48.14], [-8.44, 0.76, 48.32], [-2.37, 6.38, 47.74], [-9.64, 6.38, 47.79], [-4.76, 0.76, 46.51], [-11.93, 0.76, 46.44], [-5.91, 6.38, 45.95], [-9.96, 6.38, 45.68], [-2.99, 0.75, 45.72], [-0.15, 6.38, 45.43], [-8.2, 0.75, 44.92], [-1.24, 0.76, 44.82], [-10.56, 2.63, 43.77], [-3.64, 2.63, 43.71], [-11.69, 0.75, 43.22], [-1.74, 0.76, 42.9], [-8.78, 6.38, 42.91], [-5.88, 0.76, 42.59], [-13.93, 6.38, 42.1], [-7.01, 6.39, 42.04], [-2.21, 0.75, 40.97], [-9.39, 0.76, 40.91], [-3.35, 6.38, 40.42], [-7.49, 6.38, 40.1], [-0.44, 0.75, 40.11], [-11.63, 6.39, 39.79], [-5.59, 0.76, 39.3], [-12.76, 0.77, 39.24], [-7.97, 2.63, 38.17], [-1.04, 2.63, 38.11], [-9.1, 0.75, 37.62], [-13.24, 0.76, 37.31], [-6.19, 6.38, 37.31], [-3.28, 0.76, 36.99], [-11.34, 6.38, 36.51], [-4.41, 6.39, 36.44], [-13.74, 0.76, 35.39], [-6.8, 0.75, 35.32], [-0.77, 6.39, 34.82], [-5.01, 6.37, 34.54], [-11.97, 0.76, 34.52], [-9.06, 6.38, 34.27], [-3.05, 0.75, 33.69], [-10.19, 0.78, 33.69], [-5.48, 2.59, 32.59], [-12.58, 2.61, 32.42], [-6.64, 0.75, 32.03], [-10.65, 0.79, 31.78], [-3.55, 6.35, 32.08], [-0.82, 0.64, 31.13], [-9.02, 6.43, 31.14], [-2.25, 6.37, 30.73], [-13.1, 6.38, 49.11], [-6.06, 6.38, 49.0], [-0.25, 4.51, 49.24], [-4.39, 4.5, 48.45], [-11.53, 2.63, 48.14], [-8.44, 4.5, 48.32], [-2.37, 2.63, 47.74], [-9.64, 2.63, 47.79], [-4.76, 4.51, 46.51], [-11.93, 4.51, 46.44], [-5.91, 2.63, 45.95], [-9.96, 2.63, 45.68], [-2.99, 4.5, 45.72], [-0.15, 2.63, 45.43], [-8.2, 4.5, 44.92], [-1.24, 4.51, 44.82], [-10.56, 6.38, 43.77], [-3.64, 6.38, 43.71], [-11.69, 4.5, 43.22], [-1.74, 4.51, 42.9], [-8.78, 2.63, 42.91], [-5.88, 4.51, 42.59], [-13.93, 2.63, 42.1], [-7.01, 2.64, 42.04], [-2.21, 4.5, 40.97], [-9.39, 4.51, 40.91], [-3.35, 2.63, 40.42], [-7.49, 2.64, 40.1], [-0.44, 4.5, 40.11], [-11.63, 2.64, 39.79], [-5.59, 4.51, 39.3], [-12.76, 4.51, 39.24], [-7.97, 6.38, 38.17], [-1.04, 6.38, 38.11], [-9.1, 4.5, 37.62], [-13.24, 4.51, 37.31], [-6.19, 2.63, 37.31], [-3.28, 4.51, 36.99], [-11.34, 2.63, 36.51], [-4.41, 2.64, 36.44], [-13.75, 4.5, 35.39], [-6.8, 4.52, 35.33], [-0.75, 2.63, 34.76], [-4.97, 2.66, 34.5], [-11.99, 4.51, 34.54], [-9.03, 2.65, 34.23], [-3.05, 4.52, 33.74], [-10.22, 4.5, 33.71], [-5.41, 6.41, 32.5], [-12.59, 6.39, 32.54], [-6.46, 4.51, 31.73], [-10.69, 4.52, 31.82], [-3.64, 2.76, 31.74], [-0.68, 4.54, 31.21], [-9.04, 2.69, 31.01], [-1.85, 2.59, 31.1]], "largest_force_eV_per_A": 0.042}, "notes_on_the_results": {"warnings": ["The joined cell has rearranged, moving an atom of Cd in CdSe by 2.1 Å, and another search could end elsewhere."]}, "run_times": ["structure search with the learned potential PET-MAD and D3 (200 atoms): 262 s on 16 vCPUs (AMD EPYC).", "r²SCAN+rVV10 potentials and edges of a bulk crystal in our DFT code, 2 runs (4 to 8 atoms): 6 to 7 s each on 16 vCPUs (AMD EPYC, Intel Xeon).", "HSE06 band edges of a bulk crystal in our DFT code, 2 runs (4 to 8 atoms): 10 to 26 s each on 16 vCPUs (AMD EPYC, Intel Xeon).", "r²SCAN+rVV10 relaxation of a slab in our DFT code, 3 runs (88 to 200 atoms): 84 to 760 s each on 16 vCPUs (AMD EPYC, Intel Xeon).", "r²SCAN+rVV10 single point of a slab in our DFT code, 3 runs (88 to 200 atoms): 78 to 539 s each on 16 vCPUs (AMD EPYC, Intel Xeon)."]}